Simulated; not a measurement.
{"property": "how strain changes a point defect's energies", "host": "rhombohedral LaAlO3", "formula": "LaAlO3", "defect": "Hf on a site of Al paired with N on a site of O", "symbol": "Hf_Al–N_O", "method": "Plane-wave PAW DFT, in a supercell of 160 sites with one k-point away from Γ, Gaussian smearing of 0.01 eV and no symmetry, at 0 K and without vibrations, dispersion or spin–orbit coupling. Each charge starts from its own lowest site, structure and spin, which a search of many sites, rebonded shapes and random moves had found in r²SCAN and HSE06, without strain and with an older build. HSE06 relaxed the atoms to 0.005 eV/Å without strain, and to 0.01 at each strain of the series. DD-r²SCAN and r²SCAN each moved the atoms again, without strain. Each method has its own lattice and elastic constants, and its cutoff's middle is 510 eV in HSE06, 570 eV in DD-r²SCAN and 570 eV in r²SCAN. DD-r²SCAN is a dielectric-dependent global hybrid on r²SCAN, whose 22.6% of exact exchange is the inverse of r²SCAN's optical permittivity. Each relaxed cell was searched for lower electronic states. A strained one starts from the unstrained structure and magnetic order, so another form may come lower under strain. Dipoles come from the stress less the perfect supercell's, averaged over the defect's own symmetry. Charged formation energies have Kumagai and Oba's correction, with r²SCAN's static permittivity and its slope in the strain. Their dipoles take the band edge's own slope, in place of the program's estimated offset.", "known_error": "Against measurements, and as a share of their mean size, HSE06 missed the volumes of 12 dopants in Si, Ge, GaAs and diamond by 20% on average, the pressure shifts of 16 levels in Si, Ge, GaAs and InP by 19%, and the traceless dipoles of 6 defects in Si and diamond by 26%, with every clear sign right. Most of those levels' shifts are largely the band's own. No other host was checked, and so no oxide or nitride.", "definitions": "Strain and stress are positive in tension. The conventional cell's a lies along x and its b in the plane of x and y, and tensors are listed as xx, yy, zz, yz, xz and xy. The elastic dipole is minus the formation energy's slope in the strain, with the atoms' chemical potentials fixed. The relaxation volume is that energy's slope in the pressure, where 1 Å³ is 6.24 meV/GPa. It's the crystal's change of volume at a fixed number of sites. An atom's listed neighbours are only its nearest, and may leave out bonds that are over about a tenth longer. A charged defect's values depend on where its electrons go, and have the Fermi level tied to the valence band's top unless they name the conduction band. Where a strain splits either edge, dipoles and slopes take its mean, while the series takes the highest valence state and the lowest conduction one. Under biaxial strain the crystal is a film on the named plane with a free face, and under uniaxial stress a bar along the named direction with free sides, both by linear elasticity. Slopes are for the printed orientation under each equivalent plane or direction. The series takes at each sign the one that lowers the energy most, as if the defect could turn. Each charge is oriented and turned by itself, so the difference of two charges' printed slopes needn't be a level's. The values hold only for the printed form and its copies under the host's symmetry. Any form on an unlike site or along an unlike bond wasn't strained, though it can lie close in energy and have slopes of the other sign.", "notes": ["This host's stress is far from linear in a strain of 1%, so its elastic constants, and the volumes and slopes that rest on them, are rough.", "By the search it can also take the charge +4 and +5, at which it wasn't strained.", "The series has no value for the charge +2 at a biaxial strain of -2%, since the whole supercell distorted, so the strained host may not be stable around it.", "The series has no value for the charge 0 at a biaxial strain of -2% and a biaxial strain of -1%, since the whole supercell distorted, so the strained host may not be stable around it."], "host_crystal": {"space_group": "R-3c", "a_b_c_Å": {"HSE06": [5.359, 5.359, 13.07], "DD-r²SCAN": [5.341, 5.341, 13.046], "r²SCAN": [5.369, 5.369, 13.111]}, "volume_per_atom_Å3": {"HSE06": 10.83, "DD-r²SCAN": 10.74, "r²SCAN": 10.91}, "bulk_modulus_GPa": {"HSE06": 200, "DD-r²SCAN": 211, "r²SCAN": 200}, "elastic_constants_in_HSE06_GPa": {"C11": 333, "C12": 166, "C13": 95, "C14": 47, "C24": -47, "C33": 425, "C44": 115, "C56": 47, "C66": 83}, "band_gap_eV": {"HSE06": 5.46, "DD-r²SCAN": 6.22, "r²SCAN": 4.39}, "gap_under_pressure_meV_per_GPa": {"HSE06": -9.1, "DD-r²SCAN": -8.3, "r²SCAN": -5.9}, "dipole_to_add_per_unit_charge_for_the_conduction_band_in_HSE06_eV": [-3.9, -3.9, 2.6, 0.0, 0.0, 0.0]}, "states": [{"charge": 2, "net_spin_μB": 0, "structure_in_HSE06": {"point_group_within_0.1_Å": "1", "in_words": "One Hf has 5 O at 2.01 to 2.03 Å and 1 N at 2.12 Å, and lies on a site of Al, which in the perfect crystal has 6 neighbours at a mean 1.90 Å. One N has 1 O at 1.50 Å, 1 Al at 1.92 Å, 1 Hf at 2.12 Å and 2 La at 2.46 to 2.56 Å, and lies 0.50 Å from a site of O, which in the perfect crystal has 6 neighbours at a mean 2.42 Å. The host's other largest moves are O by 0.73 Å and O by 0.31 Å.", "nearest_atoms_Å": ["Hf 0.77 0.20 -0.70", "N -0.78 -0.18 0.70", "O -1.58 0.18 1.91", "Al -1.91 -1.57 1.36", "O 1.13 1.85 0.38", "O -0.48 1.23 -1.90", "O 2.12 -0.88 0.36", "O 0.48 -1.45 -1.84", "O 2.31 0.78 -1.88", "La -1.97 1.92 0.22", "La 0.88 0.16 2.61", "O -3.20 0.93 4.43"]}, "Bader_charges_and_volumes_in_HSE06": "Hf +2.63 e and 9.1 Å³; N -1.17 e and 11.1 Å³; the perfect host's Al +2.59 e and 3.1 Å³; the perfect host's La +2.19 e and 16.3 Å³; the perfect host's O -1.59 e and 11.6 Å³", "elastic_dipole_eV": {"HSE06": [21.5, 31.8, 18.1, -3.3, 7.3, 5.8], "DD-r²SCAN": [23.6, 32.9, 18.4, -3.5, 7.9, 5.1], "r²SCAN": [21.8, 31.6, 17.8, -3.3, 7.2, 5.5]}, "relaxation_volume_Å3": {"HSE06": 19.2, "DD-r²SCAN": 19.1, "r²SCAN": 19.1}, "relaxation_volume_with_the_Fermi_level_at_the_conduction_band_Å3": {"HSE06": 16.3, "DD-r²SCAN": 16.4, "r²SCAN": 17.2}, "slopes_of_the_formation_energy": {"meV_per_%_of_biaxial_strain": {"(0 0 1)": {"HSE06": -452, "DD-r²SCAN": -484, "r²SCAN": -454}}, "meV_per_%_of_strain_under_uniaxial_stress": {"[1 0 0]": {"HSE06": -41, "DD-r²SCAN": -64, "r²SCAN": -48}, "[1 1 0]": {"HSE06": -168, "DD-r²SCAN": -164, "r²SCAN": -162}, "[0 1 0]": {"HSE06": -90, "DD-r²SCAN": -113, "r²SCAN": -96}}}}, {"charge": 0, "net_spin_μB": 0, "structure_in_HSE06": {"point_group_within_0.1_Å": "1", "in_words": "One Hf has 1 N at 1.97 Å and 5 O at 2.03 to 2.08 Å, and lies on a site of Al, which in the perfect crystal has 6 neighbours at a mean 1.90 Å. One N has 1 Al at 1.86 Å, 1 Hf at 1.97 Å, 1 La at 2.50 Å and 2 La at 2.69 to 2.71 Å, and lies on a site of O, which in the perfect crystal has 6 neighbours at a mean 2.42 Å.", "nearest_atoms_Å": ["Hf 0.74 0.32 -0.56", "N -0.75 -0.30 0.56", "Al -1.96 -1.23 1.63", "O 0.54 -1.25 -1.82", "O 2.12 -0.73 0.49", "O 1.09 1.98 0.56", "O -0.47 1.43 -1.76", "O 2.35 0.94 -1.74", "La -1.97 1.88 0.54", "La -1.97 -1.25 -1.64", "La 0.73 0.30 2.74"]}, "Bader_charges_and_volumes_in_HSE06": "Hf +2.58 e and 9.0 Å³; N -1.93 e and 12.8 Å³", "elastic_dipole_eV": {"HSE06": [24.6, 21.4, 21.6, -1.5, -3.2, 2.7], "DD-r²SCAN": [26.0, 23.0, 22.7, -1.5, -3.1, 2.6], "r²SCAN": [24.3, 21.4, 21.3, -1.5, -3.0, 2.5]}, "relaxation_volume_Å3": {"HSE06": 18.1, "DD-r²SCAN": 18.2, "r²SCAN": 17.9}, "slopes_of_the_formation_energy": {"meV_per_%_of_biaxial_strain": {"(0 0 1)": {"HSE06": -363, "DD-r²SCAN": -391, "r²SCAN": -362}}, "meV_per_%_of_strain_under_uniaxial_stress": {"[1 0 0]": {"HSE06": -115, "DD-r²SCAN": -124, "r²SCAN": -114}, "[1 1 0]": {"HSE06": -117, "DD-r²SCAN": -126, "r²SCAN": -116}, "[0 1 0]": {"HSE06": -9, "DD-r²SCAN": -25, "r²SCAN": -15}}}}], "levels": [{"transition": "(+2/0)", "above_the_valence_band_eV": {"HSE06": 1.4, "DD-r²SCAN": 1.77, "r²SCAN": 0.57}, "growth_of_its_distance_from_the_valence_band_meV_per_GPa": {"HSE06": -3, "DD-r²SCAN": -3, "r²SCAN": -4}, "growth_of_its_distance_from_the_conduction_band_meV_per_GPa": {"HSE06": -6, "DD-r²SCAN": -6, "r²SCAN": -2}}], "agreement_of_the_methods": "Each of the defect's volumes and slopes has 3 methods. Of the 12 that aren't close to zero, they agree on every sign, and their range is a median 8% of the largest size. They agree on the order of the charges' volumes.", "series_in_HSE06": {"hydrostatic_pressure": {"volume_change_%": [-1.5, 0.0, 1.5], "pressure_GPa": [3.1, 0.0, -2.89], "band_gap_eV": [5.426, 5.456, 5.486], "charge_+2": {"change_in_formation_energy_meV": [364, 0, -357], "the_same_at_the_conduction_band_meV": [304, 0, -297], "mean_distance_from_Hf_to_its_5_nearest_O_Å": [2.012, 2.021, 2.029], "mean_distance_from_N_to_its_1_nearest_O_Å": [1.5, 1.502, 1.504]}, "charge_0": {"change_in_formation_energy_meV": [347, 0, -330], "mean_distance_from_Hf_to_its_1_nearest_N_Å": [1.962, 1.97, 1.977], "mean_distance_from_N_to_its_1_nearest_Al_Å": [1.852, 1.862, 1.872]}, "(+2/0)_above_the_valence_band_eV": [1.386, 1.395, 1.409]}, "biaxial_strain_on_(0 0 1)": {"strain_%": [-2.0, -1.0, 0.0, 1.0, 2.0], "stress_GPa": [-9.81, -4.72, 0.0, 4.4, 8.5], "volume_change_per_unit_strain": 1.55, "band_gap_eV": [5.244, 5.36, 5.456, 5.516, 5.526], "rise_of_the_valence_top_beyond_its_mean_slope_meV": [13, 3, 0, 23, 87], "charge_+2": {"change_in_formation_energy_meV": [null, 412, 0, -402, -712], "the_same_at_the_conduction_band_meV": [null, 220, 0, -283, -572], "mean_distance_from_Hf_to_its_5_nearest_O_Å": [null, 2.008, 2.021, 2.031, 2.04], "mean_distance_from_N_to_its_1_nearest_O_Å": [null, 1.5, 1.502, 1.504, 1.505]}, "charge_0": {"change_in_formation_energy_meV": [null, null, 0, -354, -685], "mean_distance_from_Hf_to_its_1_nearest_N_Å": [null, null, 1.97, 1.978, 1.985], "mean_distance_from_N_to_its_1_nearest_Al_Å": [null, null, 1.862, 1.874, 1.885]}, "(+2/0)_above_the_valence_band_eV": [null, null, 1.395, 1.419, 1.408]}, "uniaxial_stress_along_[1 0 0]_unless_another_is_named": {"strain_%": [-1.0, 0.0, 1.0], "stress_GPa": [-2.82, 0.0, 3.0], "volume_change_per_unit_strain": 0.34, "band_gap_eV": [4.99, 5.456, 5.163], "rise_of_the_valence_top_beyond_its_mean_slope_meV": [78, 0, 32], "charge_+2": {"direction": ["[1 0 0]", null, "[1 1 0]"], "change_in_formation_energy_meV": [226, 0, -74], "the_same_at_the_conduction_band_meV": [-707, 0, -660], "mean_distance_from_Hf_to_its_5_nearest_O_Å": [2.019, 2.021, 2.021], "mean_distance_from_N_to_its_1_nearest_O_Å": [1.5, 1.502, 1.504]}, "charge_0": {"direction": ["[0 1 0]", null, "[1 1 0]"], "change_in_formation_energy_meV": [16, 0, -110], "mean_distance_from_Hf_to_its_1_nearest_N_Å": [1.972, 1.97, 1.974], "mean_distance_from_N_to_its_1_nearest_Al_Å": [1.867, 1.862, 1.87]}, "(+2/0)_above_the_valence_band_eV": [1.29, 1.395, 1.377]}}, "run_times": ["HSE06 relaxation and search for lower states of the perfect supercell, in the DFT code (160 atoms): 37 s on one H200.", "HSE06 relaxation and search for lower states, in the DFT code, 2 runs (160 atoms): 36 to 37 s each on one H100.", "HSE06 relaxations and searches for lower states under strain of the perfect supercell, in the DFT code, 5 runs (160 atoms): 50 to 96 s each on one H200.", "HSE06 relaxations and searches for lower states under strain, in the DFT code, 2 runs (160 atoms): 224 to 243 s each on one H100.", "DD-r²SCAN relaxation and search for lower states of the perfect supercell, in the DFT code (160 atoms): 49 s on one H200.", "DD-r²SCAN relaxation and search for lower states, in the DFT code, 2 runs (160 atoms): 45 to 68 s each on one H100.", "r²SCAN relaxation and search for lower states of the perfect supercell, in the DFT code (160 atoms): 339 s on 8 vCPUs (AMD EPYC).", "r²SCAN relaxation and search for lower states, in the DFT code, 2 runs (160 atoms): 326 to 390 s each on 8 vCPUs (AMD EPYC 9755)."]}